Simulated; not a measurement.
{"reaction": "Nb(N(CH3)2)5 + BH3 → NbH(N(CH3)2)4 + BH2N(CH3)2", "what": "Exchange of ligands in the gas: N(CH3)2 on Nb changes places with H on the B of BH3.", "about": "One reaction of two uncharged molecules in the gas. The first is a precursor for atomic layer or chemical vapour deposition, a fragment of one or the product of its earlier exchanges, and the other a co-reactant, etchant, by-product or radical that it may meet. Such reactions run where doses overlap, and are only analogues of those on a surface. The reaction was listed by rule, so the same pair may react faster in another way, and its molecules may never have been made. Each is taken as a monomer, though some, such as BH3 and many of Al's, dimerise. Formulas show which atoms are joined, and no multiple bonds.", "method": {"program": "PySCF 2.15.1, in Gaussian basis sets with density fitting. Elements beyond Kr have scalar-relativistic core potentials, and lighter ones no relativity.", "search": "The learned potential OrbMol-v2 searched each molecule's shapes, conformers and spins. It sought the path from random guesses with the bonds half made, and by drawing the free molecules together, and followed each saddle down on both sides. Isomers of one complex are taken to interconvert freely.", "structures": "The lowest few forms of each molecule and the lowest path's saddles were relaxed in ωB97X-D3(BJ), in def2-TZVP with def2-SVP on C and H. So were that path's intermediates, and the reactants' complex and the deepest one where the potential binds them by over 34 kJ/mol, in one whole spin. That functional also gave the harmonic vibrations (by finite differences), the dipoles, the Mayer bond orders and the Hirshfeld charges, whose free atoms are spherical, spin-restricted Hartree–Fock ones.", "energies": "Single points on those structures in def2-TZVPD, with no counterpoise correction. ωB97M-V is the main method, and each molecule has the spin that is lowest in it. Open shells are unrestricted, and so is a singlet saddle, pair's complex or molecule with a partly filled d shell, where ωB97X-D3(BJ) finds that lower. Those states were tested for stability only in that functional, from which the others start. The d⁰ molecules of Cr, Ru and Os were tested too, unless a doubt says otherwise, but are taken as open shells only where all four functionals prefer that by 8 kJ/mol or more, since exact exchange favours it. Other singlet molecules are restricted and untested. r²SCAN has no exact exchange, and usually puts barriers too low. Spin–orbit coupling is left out, but for the levels of free O, OH and halogen atoms, which are from separate first-order PBE0 runs in our DFT code.", "thermal_terms": "Ideal gases at 1 bar, of rigid rotors with unscaled harmonic vibrations, each in one conformer. The entropy of modes under about 100 cm⁻¹ is damped by Grimme's formula. All the methods share these terms.", "rates": "Transition-state theory from the free reactants over each saddle, with Eckart's tunnelling. That is in series with their meeting, as hard spheres 5 Å across, and with the products' parting, by detailed balance with such a meeting (or for a single product, with its falling apart at kT/h). They're forward rates, in the limit of high pressure, with any complex in a steady state. An error of 10 kJ/mol changes one eightfold at 300 °C. The shared entropies' error can be tenfold too, and isn't in the spread."}, "known_errors": ["Against measurements on small molecules, ωB97M-V missed three of our five marks. Its reaction enthalpies are off by 7 kJ/mol on average (8%) in 27 cases with no transition metal, which passed, and by 20 (24%) in 14 with one, which missed. Its 16 rates of abstraction are off threefold on average, which passed. Its 12 other rates are off twentyfold, and their changes between like cases by 106%, which missed. The worst are its only two of transition metals: Ti(NMe2)4 with NH3 is ten million times too slow, for no known reason, and Fe(CO)4 with H2, which changes spin, 20,000 times too fast. Its 20 activation energies are off by 7 kJ/mol (42%), which missed. In that order CCSD(T), which lacks that Ti case, is off by 6%, 16%, elevenfold, eightfold and 21%. Four more cases have no calculated rate. Nearly all the rates are of silanes and germanes, and none is of Mo, W, Ru, Rh or Ir, nor of an exchange between centres, a silylation, an addition to an oxo or a transfer of O.", "In 47 random cases with a rate, most of them small, a separate search from other random starts gave one over ten times higher in 1 (2%), by 300,000 times, and over ten times lower in 2.", "DFT refines only the potential's lowest saddle for a stage, unless that fails. "], "molecules": {"Nb(N(CH3)2)5": {"spin": "singlet", "reacting_bonds": ["Nb–N 2.03 Å, order 0.93"], "charges_e": ["Nb +0.85"], "dipole_D": 0.55, "symmetry_number": 2}, "BH3": {"spin": "singlet", "reacting_bonds": ["B–H 1.20 Å, order 0.98"], "charges_e": ["B +0.18"], "dipole_D": 0.0, "symmetry_number": 6}, "NbH(N(CH3)2)4": {"spin": "singlet", "reacting_bonds": ["Nb–H 1.74 Å, order 0.91"], "charges_e": ["Nb +0.76"], "dipole_D": 1.85, "symmetry_number": 1}, "BH2N(CH3)2": {"spin": "singlet", "reacting_bonds": ["B–N 1.39 Å, order 1.45"], "charges_e": ["B +0.10"], "dipole_D": 2.03, "symmetry_number": 2}}, "reaction_enthalpy_at_298_K_kJ_mol": {"ωB97M-V": -109.1, "PW6B95-D3(BJ)": -105.9, "PBE0-D3(BJ)": -115.7, "r²SCAN-D4": -103.4, "range": "12.3 kJ/mol, 11% of their mean size", "signs": "agree"}, "of_which_zero_point_kJ_mol": 9.5, "reaction_entropy_at_298_K_J_mol_K": 47.5, "ωB97M-V_reaction_free_energy_at_1_bar_kJ_mol": {"100 °C": -126.4, "200 °C": -130.1, "300 °C": -133.6, "400 °C": -136.8}, "paths": [{"whole_spin": "singlet", "tries": 136, "path": "The lowest found. A lower one may exist.", "stages": [{"no_barrier": "On the potential the free reactants can fall together into an intermediate with both the old and the new bonds with no barrier. ωB97X-D3(BJ) single points at 20 places on that approach, from +7 to -192 kJ/mol over those molecules in their lowest spins, show none over 4 kJ/mol, though one between two of them wouldn't show, and that functional and basis tend to bind more than ωB97M-V does."}, {"saddle_between": "an intermediate with both the old and the new bonds and the products' complex, by descents on the potential, whose saddle is like this one", "imaginary_mode_cm-1": "139i", "enthalpy_over_the_free_reactants_at_298_K_kJ_mol": {"ωB97M-V": -116.2, "PW6B95-D3(BJ)": -119.7, "PBE0-D3(BJ)": -127.8, "r²SCAN-D4": -119.6, "range": "11.6 kJ/mol, 10% of their mean size", "signs": "agree"}, "of_which_zero_point_kJ_mol": 15.1, "entropy_at_298_K_J_mol_K": -153.1, "parting": ["Nb–N 3.43 Å, order 0.04", "B–H 1.74 Å, order 0.22"], "forming": ["Nb–H 1.78 Å, order 0.75", "B–N 1.43 Å, order 1.24"], "charge_on_the_first_reactants_atoms_e": 0.22, "structure_Å": "Nb 0.00 0.00 0.00; C -0.65 -2.93 -0.33; H -1.42 -2.60 0.39; H 0.05 -3.60 0.21; H -1.15 -3.53 -1.11; N 0.04 -1.79 -0.91; C 1.00 -2.22 -1.90; H 1.55 -1.36 -2.31; H 1.73 -2.93 -1.48; H 0.49 -2.74 -2.74; C 3.79 0.47 1.73; H 4.88 0.34 1.86; H 3.63 1.45 1.25; H 3.33 0.49 2.72; N 3.24 -0.62 0.95; C 3.91 -0.82 -0.32; H 3.78 0.04 -1.00; H 5.00 -0.96 -0.17; H 3.51 -1.71 -0.82; C -2.79 -0.41 -1.12; H -2.16 -0.89 -1.88; H -3.36 0.42 -1.59; H -3.53 -1.16 -0.77; N -1.98 0.07 -0.01; C -2.82 0.62 1.04; H -3.56 -0.14 1.37; H -2.23 0.91 1.91; H -3.39 1.50 0.69; C 0.24 1.14 -2.72; H -0.17 2.15 -2.93; H -0.59 0.42 -2.78; H 0.95 0.89 -3.52; N 0.87 1.08 -1.41; C 1.95 2.04 -1.28; H 2.38 2.00 -0.27; H 2.76 1.85 -2.01; H 1.58 3.07 -1.46; C 0.54 1.23 2.91; H -0.34 1.45 3.54; H 1.32 1.96 3.19; H 0.89 0.22 3.16; N 0.21 1.32 1.51; C -0.23 2.67 1.17; H -1.08 2.99 1.80; H 0.59 3.40 1.34; H -0.54 2.74 0.12; B 2.32 -1.56 1.50; H 0.70 -0.94 1.35; H 2.13 -2.58 0.89; H 2.14 -1.54 2.69"}], "lowest_complexes_found": [{"what": "the products' complex", "enthalpy_over_the_free_reactants_at_298_K_kJ_mol": {"ωB97M-V": -177.5, "PW6B95-D3(BJ)": -170.4, "PBE0-D3(BJ)": -180.2, "r²SCAN-D4": -161.1, "range": "19.1 kJ/mol, 11% of their mean size", "signs": "agree"}, "entropy_at_298_K_J_mol_K": -182.9, "parting": ["Nb–N 2.33 Å, order 0.39", "B–H 2.49 Å, order 0.00"], "forming": ["Nb–H 1.71 Å, order 0.87", "B–N 1.57 Å, order 0.75"], "other_bonds_between_the_two": ["N–B 1.59 Å, order 0.74"], "charge_on_the_first_reactants_atoms_e": 0.31}, {"what": "an intermediate with both the old and the new bonds", "enthalpy_over_the_free_reactants_at_298_K_kJ_mol": {"ωB97M-V": -175.4, "PW6B95-D3(BJ)": -173.1, "PBE0-D3(BJ)": -182.6, "r²SCAN-D4": -173.8, "range": "9.5 kJ/mol, 5% of their mean size", "signs": "agree"}, "entropy_at_298_K_J_mol_K": -162.7, "parting": ["Nb–N 2.32 Å, order 0.33", "B–H 1.28 Å, order 0.59"], "forming": ["Nb–H 1.99 Å, order 0.37", "B–N 1.57 Å, order 0.74"], "other_bonds_between_the_two": ["Nb–B 2.63 Å, order 0.21"], "charge_on_the_first_reactants_atoms_e": 0.29}]}], "rates": {"°C": [100, 200, 300, 400], "log10_rate_constant_cm3_per_molecule_and_s": {"ωB97M-V": [-9.2, -9.2, -9.1, -9.1], "PW6B95-D3(BJ)": [-9.2, -9.2, -9.1, -9.1], "PBE0-D3(BJ)": [-9.2, -9.2, -9.1, -9.1], "r²SCAN-D4": [-9.2, -9.2, -9.1, -9.1], "range": [0.0, 0.0, 0.0, 0.0]}, "ωB97M-V_log10_chance_per_collision": [0.0, 0.0, 0.0, 0.0], "ωB97M-V_limited_at_300_°C_by": "the reactants' meeting, so this is only a ceiling, and the need to line up can make the real rate far lower", "ωB97M-V_tunnelling_factor_at_the_highest_saddle": [1.0, 1.0, 1.0, 1.0]}, "doubts": ["Some of these results are doubtful; see the notes after them."], "notes_on_the_results": {"doubts": ["Its highest saddle lies below the free reactants in electronic energy, where transition-state theory overstates the rate."]}, "run_times": ["search over shapes, conformers and spins, with the learned potential OrbMol-v2, 2 runs (38 to 46 atoms): 208 to 304 s each on 16 vCPUs (AMD EPYC).", "ωB97X-D3(BJ) relaxations and vibrations, and single points in four functionals, in PySCF (46 atoms): 6,628 s on 32 vCPUs (AMD EPYC).", "search over shapes, conformers and spins, with the learned potential OrbMol-v2, 2 runs (4 to 12 atoms): 12 to 28 s each on 4 vCPUs (AMD EPYC).", "ωB97X-D3(BJ) relaxations and vibrations, and single points in four functionals, in PySCF, 2 runs (4 to 12 atoms): 14 to 255 s each on 4 vCPUs (AMD EPYC).", "ωB97X-D3(BJ) relaxations and vibrations, and single points in four functionals, in PySCF (38 atoms): 10,850 s on 16 vCPUs (AMD EPYC).", "search for a reaction's path, with the learned potential OrbMol-v2 (50 atoms): 2,803 s on 16 vCPUs (Intel Xeon).", "ωB97X-D3(BJ) single points along a path, in PySCF (50 atoms): 1,188 s on 32 vCPUs (AMD EPYC).", "ωB97X-D3(BJ) saddle search and vibrations, and single points in four functionals, in PySCF (50 atoms): 15,700 s on 32 vCPUs (AMD EPYC).", "ωB97X-D3(BJ) relaxation of a complex, its vibrations, and single points in four functionals, in PySCF, 2 runs (50 atoms): 17,491 to 20,299 s each on 32 vCPUs (AMD EPYC)."]}